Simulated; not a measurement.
{"material": "P-3m1 Ge₂Sb₂Te₅(0001) on Fdd2 Ag₂O₃(110)", "family": "junctions of semiconductors and insulators", "design": {"substrate": "Ag2O3", "film": "Ge2Sb2Te5", "fit": 1}, "method": "One abrupt interface between two stoichiometric slabs in vacuum, at 0 K, with the film strained to the substrate. Indices are on the axes of each space group's standard setting. Each crystal was relaxed beforehand in r²SCAN+rVV10 in VASP. The learned potential PET-MAD ranked its faces and endings, and with D3 chose the arrangement, and but for magnetic metals and some other magnets set the film's thinning and inner displacements and each slab's far face, which DFT holds as they are. r²SCAN+rVV10 in our DFT code (PAW, 480 eV, dipole correction) relaxed up to 6 Å on each side of the interface, and the same atoms of each slab alone, for up to three pairs of endings. The values are those of the pair with the highest work of separation less the cost of its two cuts, which is the potential's less what the bare slabs gain in DFT. Band edges are those of the unstrained bulk crystals in HSE06, plus any spin–orbit shift from r²SCAN in VASP, lined up by the atoms' potentials in each slab's middle, and followed to the interface along any field there.", "check_against_measurements": {"summary": "The valence offsets were compared with published measurements on 103 pairs, whatever face was measured, and the conduction offsets on 40, many of them derived from measured gaps. They were 0.91 and 0.93 eV off (root mean square). Half of the valence offsets were within 0.38 eV, but 19 missed by over 1 eV, and the worst by 3.9 eV. Sorted afterwards, those with a face that is said to be made neutral by a partly filled plane, or with a warning of a field, did no better than predicting no change, and those with a gap of over 6 eV were about 1.2 eV off. The work and the dipole are unchecked. About a fifth of the library was added after this comparison: most of its magnets, ordered alloys and semimetals, every crystal of over 24 atoms, and those with Pr, Nd or a noble gas.", "properties": {"valence offset": {"bar": "missed, with a mean error in a change of 0.92 eV, against a bar of 0.35 and 1.76 for predicting no change", "least_change_taken_as_resolved": "0.95 eV"}, "conduction offset": {"bar": "missed, with a mean error in a change of 0.70 eV, against a bar of 0.35 and 1.42 for predicting no change", "least_change_taken_as_resolved": "0.95 eV"}}}, "known_limit": "Our DFT code often warns that a k-mesh, which is shifted off Γ, lacks the crystal's symmetry. For 107 bulk crystals with that warning, the HSE06 gaps were within 0.1 eV of VASP's. Its effect on the slabs is untested.", "warnings": ["Spin–orbit coupling may close or invert Ge₂Sb₂Te₅'s gap, which these edges don't allow for, so they may be out by a few tenths of an eV.", "Ge₂Sb₂Te₅ is a small ordered cell, which stands for a crystal whose mixed atoms are usually disordered. Its gap and band edges may differ from a random one's by a few tenths of an eV.", "Nothing tests how far the two crystals would react in time, or whether this interface could be grown. Other faces, endings or oxygen contents can give very different values."], "caution": "Some of these results are doubtful; see the notes after them.", "substrate": {"formula": "Ag2O3", "space_group": "Fdd2", "lattice_lengths_A": [10.478, 12.9, 3.621], "face": "(110)", "cells_in_the_ending": 1, "outer_planes_before_relaxing": "O, Ag at 0.7 Å, AgO₂ at 1.4 Å, AgO₂ at 2.7 Å (the cut goes through a plane of O₂, and leaves it partly filled, with O)", "on_the_relaxed_bare_face": "each element's outermost atom lies at a depth of 0.0 Å for O and 0.9 Å for Ag", "hse06_gap_eV": 1.7, "r2scan_rvv10_gap_without_spin_orbit_coupling_eV": 0.71, "spin_orbit_coupling_included": true, "bare_ionisation_energy_eV": 8.03, "bare_electron_affinity_eV": 6.33}, "film": {"formula": "Ge2Sb2Te5", "space_group": "P-3m1", "lattice_lengths_A": [4.243, 4.243, 17.33], "face": "(0001)", "cells_in_the_ending": 1, "outer_planes_before_relaxing": "Te, Sb at 1.7 Å", "on_the_relaxed_bare_face": "each element's outermost atom lies at a depth of 0.0 Å for Te, 1.7 Å for Sb and 5.5 Å for Ge", "note": "The lattice lengths are the unstrained crystal's, and the bare levels the strained film's.", "hse06_gap_eV": 0.33, "r2scan_rvv10_gap_without_spin_orbit_coupling_eV": 0.37, "spin_orbit_coupling_included": true, "bare_ionisation_energy_eV": 4.6, "bare_electron_affinity_eV": 4.27}, "fit": "4 cells of Ge₂Sb₂Te₅(0001) on 2 of Ag₂O₃(110), with [1-100] along [001], in 60.2 Å² and 192 atoms; the film is strained by −1.5% and −2.1% in the plane and +1.9% along its normal", "values": {"valence_offset_eV": 1.46, "conduction_offset_eV": 0.09, "work_of_separation_J_per_m2": 1.98, "shortest_distance_across_A": 1.85, "interface_dipole_eV": -1.97, "alignment": "between types I and II, as the two conduction edges are nearly level"}, "standard_errors": {"valence_offset_eV": 0.06, "conduction_offset_eV": 0.06, "interface_dipole_eV": 0.06}, "definitions": {"valence_offset_eV": "The film's valence edge less the substrate's.", "conduction_offset_eV": "The film's conduction edge less the substrate's.", "work_of_separation_J_per_m2": "The energy to part the interface into two relaxed slabs, with the film still strained.", "shortest_distance_across_A": "The shortest distance between an atom of the substrate and one of the film.", "interface_dipole_eV": "How far joining raises the film's levels against the substrate's, from where a common vacuum level puts them.", "standard_errors": "Rough allowances for tied endings, a field in a slab, charge in r²SCAN's bands or a semimetal's gap on the k-mesh. They aren't statistical, and leave out the method's own error."}, "search": ["the learned potential PET-MAD, with D3's dispersion, relaxed 32 placings, and has a work of separation of 2.04 J/m² for this one", "Ag₂O₃ ends, before relaxing and in one cell of its face, in O, Ag at 0.7 Å, AgO₂ at 1.4 Å, AgO₂ at 2.7 Å (the cut goes through a plane of O₂, and leaves it partly filled, with O)", "Ge₂Sb₂Te₅ ends, before relaxing and in one cell of its face, in Te, Sb at 1.7 Å"], "other_endings": [], "bonding": "shortest distance across 1.85 Å (Te–O, the film's atom first); contacts within 1.17 times their covalent radii and 0.7 Å of both atoms' shortest: Te–O 6.6 per nm² at 1.85–1.92 Å, Sb–O 1.7 per nm² at 2.03 Å, Te–Ag 6.6 per nm² at 2.79–2.93 Å", "structure": {"cell_A": [[7.242, 0.0, 0.0], [0.0, 8.309, 0.0], [0.0, 0.0, 71.68]], "symbols": "O Ag O Ag O O Ag O Ag O O Ag O Ag O O Ag O Ag O O Ag O Ag O O Ag O Ag O O Ag O Ag O O Ag O Ag O O Ag O Ag O O Ag O Ag O O Ag O Ag O O Ag O Ag O O Ag O Ag O O Ag O Ag O O Ag O Ag O O Ag O Ag O O Ag O Ag O O Ag O Ag O O Ag O Ag O O Ag O Ag O O Ag O Ag O O Ag O Ag O O Ag O Ag O O Ag O Ag O Te Sb Te Ge Te Ge Te Sb Te Te Sb Te Ge Te Ge Te Sb Te Te Sb Te Ge Te Ge Te Sb Te Te Sb Te Ge Te Ge Te Sb Te Te Sb Te Ge Te Ge Te Sb Te Te Sb Te Ge Te Ge Te Sb Te Te Sb Te Ge Te Ge Te Sb Te Te Sb Te Ge Te Ge Te Sb Te", "substrate_atoms": 120, "positions_from_the_learned_potential_A": [[3.3, 2.69, 6.81], [1.52, 2.51, 7.53], [1.36, 4.85, 8.12], [1.6, 6.9, 8.37], [2.19, 0.57, 8.3], [0.46, 2.49, 9.45], [7.22, 4.43, 9.5], [3.27, 6.42, 9.63], [2.68, 1.22, 10.15], [1.44, 8.16, 10.86], [2.31, 4.09, 10.96], [2.73, 6.85, 11.57], [3.2, 1.68, 12.1], [0.0, 3.65, 12.34], [0.49, 5.61, 12.39], [2.3, 7.49, 13.45], [1.81, 1.15, 13.5], [1.4, 3.11, 13.73], [0.91, 6.24, 14.26], [3.28, 4.9, 14.96], [0.56, 0.75, 14.96], [0.91, 3.56, 15.65], [1.4, 6.69, 16.18], [1.81, 0.34, 16.41], [2.3, 2.31, 16.46], [0.49, 4.19, 17.52], [0.0, 6.16, 17.57], [3.21, 8.12, 17.8], [2.72, 2.94, 18.33], [1.47, 1.6, 19.02], [2.37, 5.75, 19.02], [2.72, 0.26, 19.72], [3.21, 3.39, 20.25], [0.0, 5.35, 20.48], [0.49, 7.32, 20.53], [2.3, 0.89, 21.59], [1.81, 2.86, 21.64], [1.4, 4.81, 21.87], [0.91, 7.95, 22.4], [3.28, 6.61, 23.09], [0.56, 2.45, 23.09], [0.91, 5.27, 23.78], [1.4, 0.09, 24.31], [1.81, 2.05, 24.54], [2.3, 4.02, 24.59], [0.51, 5.91, 25.64], [7.19, 7.88, 25.61], [3.19, 1.5, 25.99], [2.69, 4.66, 26.49], [1.43, 3.31, 27.22], [2.38, 7.41, 27.21], [2.64, 1.88, 27.94], [3.06, 5.15, 28.51], [7.14, 7.19, 28.46], [0.39, 0.77, 28.65], [2.31, 2.54, 29.85], [0.98, 4.15, 29.37], [0.64, 6.82, 30.35], [0.51, 1.5, 30.84], [6.76, 5.28, 32.18], [6.92, 2.69, 6.81], [5.14, 2.51, 7.53], [4.98, 4.85, 8.12], [5.22, 6.9, 8.37], [5.81, 0.57, 8.3], [4.08, 2.49, 9.45], [3.59, 4.43, 9.5], [6.89, 6.42, 9.63], [6.3, 1.22, 10.15], [5.07, 8.16, 10.86], [5.93, 4.09, 10.96], [6.35, 6.85, 11.57], [6.82, 1.68, 12.1], [3.63, 3.65, 12.34], [4.11, 5.61, 12.39], [5.92, 7.49, 13.45], [5.44, 1.15, 13.5], [5.02, 3.11, 13.73], [4.53, 6.24, 14.26], [6.9, 4.9, 14.96], [4.18, 0.75, 14.96], [4.53, 3.56, 15.65], [5.02, 6.69, 16.18], [5.44, 0.34, 16.41], [5.92, 2.31, 16.46], [4.11, 4.19, 17.52], [3.63, 6.16, 17.57], [6.83, 8.12, 17.8], [6.34, 2.94, 18.33], [5.09, 1.6, 19.02], [5.99, 5.75, 19.02], [6.34, 0.26, 19.72], [6.83, 3.39, 20.25], [3.63, 5.35, 20.48], [4.11, 7.32, 20.53], [5.92, 0.89, 21.59], [5.44, 2.86, 21.64], [5.02, 4.81, 21.87], [4.53, 7.95, 22.4], [6.9, 6.61, 23.09], [4.18, 2.45, 23.09], [4.53, 5.27, 23.78], [5.02, 0.09, 24.31], [5.44, 2.05, 24.54], [5.92, 4.02, 24.59], [4.09, 5.88, 25.66], [3.61, 7.85, 25.71], [6.82, 1.53, 25.93], [6.32, 4.71, 26.45], [5.02, 3.45, 27.3], [5.89, 7.47, 26.98], [6.31, 1.99, 27.85], [6.75, 5.26, 28.34], [3.62, 7.08, 28.68], [4.04, 0.7, 28.78], [6.11, 2.7, 29.73], [4.6, 4.02, 29.31], [4.89, 6.53, 30.29], [4.19, 1.4, 30.84], [4.22, 4.0, 31.45], [4.46, 0.04, 64.87], [3.24, 6.28, 63.13], [5.65, 6.27, 61.08], [4.44, 0.04, 59.39], [3.23, 6.27, 57.64], [5.64, 6.27, 55.89], [4.44, 0.04, 54.2], [3.23, 6.28, 52.14], [5.64, 6.27, 50.4], [4.45, 0.04, 47.22], [3.23, 6.27, 45.49], [5.65, 6.27, 43.42], [4.44, 0.04, 41.73], [3.23, 6.27, 39.98], [5.64, 6.27, 38.23], [4.47, 0.07, 36.52], [3.49, 6.05, 34.29], [6.32, 7.0, 31.41], [4.46, 4.2, 64.87], [3.24, 2.12, 63.13], [5.65, 2.12, 61.08], [4.44, 4.2, 59.39], [3.23, 2.12, 57.64], [5.64, 2.12, 55.89], [4.44, 4.19, 54.2], [3.23, 2.12, 52.14], [5.64, 2.12, 50.4], [4.45, 4.19, 47.22], [3.23, 2.12, 45.49], [5.65, 2.12, 43.42], [4.44, 4.2, 41.73], [3.23, 2.12, 39.98], [5.64, 2.12, 38.23], [4.4, 4.2, 36.65], [3.13, 2.17, 34.37], [5.82, 2.15, 32.96], [0.84, 2.12, 64.87], [6.87, 0.05, 63.13], [2.03, 0.04, 61.08], [0.82, 2.12, 59.39], [6.85, 0.04, 57.64], [2.02, 0.04, 55.89], [0.82, 2.12, 54.2], [6.85, 0.04, 52.14], [2.02, 0.04, 50.4], [0.83, 2.12, 47.22], [6.85, 0.04, 45.49], [2.03, 0.04, 43.42], [0.82, 2.12, 41.73], [6.85, 0.04, 39.98], [2.02, 0.04, 38.23], [0.81, 2.1, 36.49], [6.87, 0.06, 34.73], [2.23, 0.09, 32.64], [0.84, 6.27, 64.87], [6.87, 4.2, 63.13], [2.03, 4.2, 61.08], [0.82, 6.27, 59.39], [6.85, 4.2, 57.64], [2.02, 4.2, 55.89], [0.82, 6.27, 54.2], [6.85, 4.2, 52.14], [2.02, 4.2, 50.4], [0.83, 6.27, 47.22], [6.85, 4.2, 45.49], [2.03, 4.2, 43.42], [0.82, 6.27, 41.73], [6.85, 4.2, 39.98], [2.02, 4.2, 38.23], [0.84, 6.26, 36.7], [6.24, 4.83, 34.08], [2.48, 4.23, 32.19]], "relaxed_positions_A": [[3.3, 2.69, 6.81], [1.52, 2.51, 7.53], [1.36, 4.85, 8.12], [1.6, 6.9, 8.37], [2.19, 0.57, 8.3], [0.46, 2.49, 9.45], [7.22, 4.43, 9.5], [3.27, 6.42, 9.63], [2.68, 1.22, 10.15], [1.44, 8.16, 10.86], [2.31, 4.09, 10.96], [2.73, 6.85, 11.57], [3.2, 1.68, 12.1], [0.0, 3.65, 12.34], [0.49, 5.61, 12.39], [2.3, 7.49, 13.45], [1.81, 1.15, 13.5], [1.4, 3.11, 13.73], [0.91, 6.24, 14.26], [3.28, 4.9, 14.96], [0.56, 0.75, 14.96], [0.91, 3.56, 15.65], [1.4, 6.69, 16.18], [1.81, 0.34, 16.41], [2.3, 2.31, 16.46], [0.49, 4.19, 17.52], [0.0, 6.16, 17.57], [3.21, 8.12, 17.8], [2.72, 2.94, 18.33], [1.47, 1.6, 19.02], [2.37, 5.75, 19.02], [2.72, 0.26, 19.72], [3.21, 3.39, 20.25], [0.0, 5.35, 20.48], [0.49, 7.32, 20.53], [2.3, 0.89, 21.59], [1.81, 2.86, 21.64], [1.4, 4.81, 21.87], [0.91, 7.95, 22.4], [3.28, 6.61, 23.09], [0.56, 2.45, 23.09], [0.91, 5.27, 23.78], [1.4, 0.09, 24.31], [1.81, 2.05, 24.54], [2.3, 4.02, 24.59], [0.51, 5.91, 25.64], [7.22, 7.88, 25.62], [3.17, 1.49, 25.99], [2.7, 4.64, 26.5], [1.45, 3.31, 27.24], [2.4, 7.39, 27.21], [2.65, 1.88, 27.94], [3.12, 5.13, 28.52], [7.11, 7.17, 28.47], [0.37, 0.74, 28.66], [2.32, 2.49, 29.85], [1.0, 4.23, 29.5], [0.61, 6.81, 30.36], [0.52, 1.51, 30.84], [6.75, 5.28, 32.21], [6.92, 2.69, 6.81], [5.14, 2.51, 7.53], [4.98, 4.85, 8.12], [5.22, 6.9, 8.37], [5.81, 0.57, 8.3], [4.08, 2.49, 9.45], [3.59, 4.43, 9.5], [6.89, 6.42, 9.63], [6.3, 1.22, 10.15], [5.07, 8.16, 10.86], [5.93, 4.09, 10.96], [6.35, 6.85, 11.57], [6.82, 1.68, 12.1], [3.63, 3.65, 12.34], [4.11, 5.61, 12.39], [5.92, 7.49, 13.45], [5.44, 1.15, 13.5], [5.02, 3.11, 13.73], [4.53, 6.24, 14.26], [6.9, 4.9, 14.96], [4.18, 0.75, 14.96], [4.53, 3.56, 15.65], [5.02, 6.69, 16.18], [5.44, 0.34, 16.41], [5.92, 2.31, 16.46], [4.11, 4.19, 17.52], [3.63, 6.16, 17.57], [6.83, 8.12, 17.8], [6.34, 2.94, 18.33], [5.09, 1.6, 19.02], [5.99, 5.75, 19.02], [6.34, 0.26, 19.72], [6.83, 3.39, 20.25], [3.63, 5.35, 20.48], [4.11, 7.32, 20.53], [5.92, 0.89, 21.59], [5.44, 2.86, 21.64], [5.02, 4.81, 21.87], [4.53, 7.95, 22.4], [6.9, 6.61, 23.09], [4.18, 2.45, 23.09], [4.53, 5.27, 23.78], [5.02, 0.09, 24.31], [5.44, 2.05, 24.54], [5.92, 4.02, 24.59], [4.09, 5.88, 25.65], [3.62, 7.85, 25.72], [6.82, 1.53, 25.92], [6.34, 4.7, 26.46], [5.03, 3.43, 27.28], [5.9, 7.47, 26.97], [6.33, 1.96, 27.83], [6.72, 5.25, 28.34], [3.65, 7.06, 28.67], [4.05, 0.67, 28.74], [6.05, 2.62, 29.72], [4.62, 3.98, 29.26], [4.91, 6.6, 30.33], [4.22, 1.35, 30.84], [4.27, 4.03, 31.33], [4.47, 0.07, 64.9], [3.26, 6.3, 63.17], [5.67, 6.3, 61.11], [4.45, 0.07, 59.43], [3.25, 6.3, 57.68], [5.66, 6.3, 55.93], [4.45, 0.07, 54.24], [3.24, 6.3, 52.17], [5.65, 6.3, 50.44], [4.46, 0.07, 47.26], [3.25, 6.3, 45.52], [5.66, 6.3, 43.46], [4.45, 0.07, 41.77], [3.25, 6.3, 40.02], [5.66, 6.3, 38.27], [4.47, 0.09, 36.53], [3.47, 6.02, 34.29], [6.32, 6.99, 31.45], [4.47, 4.22, 64.9], [3.26, 2.15, 63.17], [5.67, 2.15, 61.11], [4.45, 4.22, 59.43], [3.25, 2.14, 57.68], [5.66, 2.14, 55.93], [4.45, 4.22, 54.24], [3.24, 2.15, 52.17], [5.65, 2.14, 50.44], [4.46, 4.22, 47.26], [3.25, 2.14, 45.52], [5.66, 2.14, 43.46], [4.45, 4.22, 41.77], [3.25, 2.14, 40.02], [5.66, 2.14, 38.27], [4.4, 4.2, 36.65], [3.19, 2.15, 34.36], [5.85, 2.16, 32.96], [0.85, 2.14, 64.9], [6.88, 0.07, 63.17], [2.04, 0.07, 61.11], [0.83, 2.15, 59.43], [6.87, 0.07, 57.68], [2.04, 0.07, 55.93], [0.83, 2.14, 54.24], [6.86, 0.07, 52.17], [2.03, 0.07, 50.44], [0.84, 2.14, 47.26], [6.87, 0.07, 45.52], [2.04, 0.07, 43.46], [0.83, 2.15, 41.77], [6.87, 0.07, 40.02], [2.04, 0.07, 38.27], [0.84, 2.16, 36.44], [6.93, 0.12, 34.81], [2.28, 0.08, 32.63], [0.85, 6.3, 64.9], [6.88, 4.23, 63.17], [2.04, 4.22, 61.11], [0.83, 6.3, 59.43], [6.87, 4.22, 57.68], [2.04, 4.22, 55.93], [0.83, 6.3, 54.24], [6.86, 4.23, 52.17], [2.03, 4.22, 50.44], [0.84, 6.3, 47.26], [6.87, 4.22, 45.52], [2.04, 4.22, 43.46], [0.83, 6.3, 41.77], [6.87, 4.22, 40.02], [2.04, 4.22, 38.27], [0.86, 6.29, 36.72], [6.25, 4.83, 34.13], [2.54, 4.26, 32.08]], "largest_force_eV_per_A": 0.026}, "notes_on_the_results": {"warnings": ["The slab of Ag₂O₃ carries a field, by which its levels are put 0.39 eV lower at the interface than in its middle. The values are less sure for that.", "Alone, the slab of Ag₂O₃ has states deep in its gap, as a face that isn't fully reconstructed does. Its bare levels, the dipole and the work may therefore be far from a real surface's, and so may the line-up where the crystals hardly bond.", "The joined cell has rearranged, moving an atom of O in Ag₂O₃ by 1.8 Å and an atom of Te in Ge₂Sb₂Te₅ by 1.6 Å, and another search could end elsewhere.", "The crystals have begun to react or mix, and the values include that. These atoms have lost at least half of their shortest bonds to their own crystal, and are bonded to the other: 3 O of Ag₂O₃ (from Ag to Te)."]}, "run_times": ["structure search with the learned potential PET-MAD and D3 (192 atoms): 492 s on 16 vCPUs (Intel Xeon).", "r²SCAN+rVV10 potentials and edges of a bulk crystal in our DFT code, 2 runs (9 to 10 atoms): 9 to 10 s each on 16 vCPUs (AMD EPYC, Intel Xeon).", "HSE06 band edges of a bulk crystal in our DFT code, 2 runs (9 to 10 atoms): 17 to 29 s each on 16 vCPUs (AMD EPYC, Intel Xeon).", "r²SCAN+rVV10 relaxation of a slab in our DFT code, 3 runs (72 to 192 atoms): 52 to 684 s each on 16 vCPUs (AMD EPYC).", "r²SCAN+rVV10 single point of a slab in our DFT code (192 atoms): 363 s on 60 vCPUs (AMD EPYC).", "r²SCAN+rVV10 single point of a slab in our DFT code, 2 runs (72 to 120 atoms): 118 to 131 s each on 16 vCPUs (AMD EPYC, Intel Xeon)."]}